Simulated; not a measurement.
{"formula": "CaPt4Sb2", "space_group": "P4_2/mnm", "property": "plasma frequency and Fermi velocity", "method": {"name": "r²SCAN", "program": "The DFT code and BoltzTraP2 26.3.1", "known_error": "In our tests on 28 metals, its plasma frequencies missed the measured ones by 13% in the median and were mostly too high, most of all in the magnets Fe and FeSn, at 1.7 and 2.6 times the measured."}, "notes": ["BoltzTraP2 interpolated the bands from 200 irreducible k-points. The sums over the Fermi surface are at 300 K, without spin–orbit coupling. The plasma frequency is Drude's, unscreened. All electrons are taken to have one mean free path λ, which isn't calculated. Correlations that make electrons heavier are left out."], "structure": {"cell": {"a": 8.133, "c": 4.155}, "sites": [["Ca", "2a", 0, 0, 0], ["Pt", "8i", 0.1635, 0.5822, 0], ["Sb", "4f", 0.2787, 0.2787, 0]], "relaxed_in": "r²SCAN", "starting_structure": "a guess, made by putting other elements into a known structure and scaling its cell"}, "values": {"plasma_frequency_eV": 3.53, "rms_fermi_velocity_1e5_m_per_s": 4.76, "resistivity_times_mean_free_path_1e-16_ohm_m2": 20.6, "lowest_plasma_frequency_eV": 3.32, "highest_plasma_frequency_eV": 3.9, "resistivity_times_mean_free_path_along_best_axis_1e-16_ohm_m2": 18.5, "resistivity_times_mean_free_path_along_worst_axis_1e-16_ohm_m2": 21.8}, "ground_state": {"method": "r²SCAN", "program": "dft", "energy_above_hull_meV_per_atom": 130, "magnetic_order": "none"}, "notes_on_the_results": {"notes": ["The plasma frequency is 3.32 eV in the ab plane and 3.90 along c, with a root mean square of 3.53. On their own k-mesh, these sums have 0.41 states per eV and atom at the Fermi level.", "The resistivity times λ is 21.8 × 10⁻¹⁶ Ω m² in the ab plane and 18.5 along c, with a harmonic mean of 20.6."]}, "run_times": {"this_property": ["r²SCAN single point with band energies, 5 runs (14 atoms, 160 k-points): from 9 s (bands at 40 k-points) to 28 s (bands at 200 k-points) on 16 vCPUs, summing to 92 s.", "BoltzTraP2, band interpolation and Boltzmann transport, 3 runs (14 atoms, 8 bands): from 3 s (40 irreducible k-points) to 6 s (200 irreducible k-points) on 4 vCPUs (Intel Xeon), summing to 13 s.", "Together these used 25 vCPU-minutes."]}}